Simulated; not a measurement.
{"material": "I-42m Cu₂CdSnTe₄(001) on C2/m As₂Te₃(201)", "family": "junctions of semiconductors and insulators", "design": {"substrate": "As2Te3", "film": "Cu2CdSnTe4", "fit": 1}, "method": "One abrupt interface between two stoichiometric slabs in vacuum, at 0 K, with the film strained to the substrate. Indices are on the axes of each space group's standard setting. Each crystal was relaxed beforehand in r²SCAN+rVV10 in VASP. The learned potential PET-MAD ranked its faces and endings, and with D3 chose the arrangement, and but for magnetic metals and some other magnets set the film's thinning and inner displacements and each slab's far face, which DFT holds as they are. r²SCAN+rVV10 in our DFT code (PAW, 480 eV, dipole correction) relaxed up to 6 Å on each side of the interface, and the same atoms of each slab alone, for up to three pairs of endings. The values are those of the pair with the highest work of separation less the cost of its two cuts, which is the potential's less what the bare slabs gain in DFT. Band edges are those of the unstrained bulk crystals in HSE06, plus any spin–orbit shift from r²SCAN in VASP, lined up by the atoms' potentials in each slab's middle, and followed to the interface along any field there.", "check_against_measurements": {"summary": "The valence offsets were compared with published measurements on 103 pairs, whatever face was measured, and the conduction offsets on 40, many of them derived from measured gaps. They were 0.91 and 0.93 eV off (root mean square). Half of the valence offsets were within 0.38 eV, but 19 missed by over 1 eV, and the worst by 3.9 eV. Sorted afterwards, those with a face that is said to be made neutral by a partly filled plane, or with a warning of a field, did no better than predicting no change, and those with a gap of over 6 eV were about 1.2 eV off. The work and the dipole are unchecked. About a fifth of the library was added after this comparison: most of its magnets, ordered alloys and semimetals, every crystal of over 24 atoms, and those with Pr, Nd or a noble gas.", "properties": {"valence offset": {"bar": "missed, with a mean error in a change of 0.92 eV, against a bar of 0.35 and 1.76 for predicting no change", "least_change_taken_as_resolved": "0.95 eV"}, "conduction offset": {"bar": "missed, with a mean error in a change of 0.70 eV, against a bar of 0.35 and 1.42 for predicting no change", "least_change_taken_as_resolved": "0.95 eV"}}}, "warnings": ["Spin–orbit coupling may close or invert As₂Te₃'s gap, which these edges don't allow for, so they may be out by a few tenths of an eV.", "Spin–orbit coupling may close or invert Cu₂CdSnTe₄'s gap, which these edges don't allow for, so they may be out by a few tenths of an eV.", "Nothing tests how far the two crystals would react in time, or whether this interface could be grown. Other faces, endings or oxygen contents can give very different values."], "caution": "Some of these results are doubtful; see the notes after them.", "substrate": {"formula": "As2Te3", "space_group": "C2/m", "lattice_lengths_A": [14.653, 4.022, 10.022], "face": "(201)", "cells_in_the_ending": 1, "outer_planes_before_relaxing": "Te, Te at 0.6 Å, AsTe at 1.3 Å, As at 1.9 Å", "on_the_relaxed_bare_face": "each element's outermost atom lies at a depth of 0.0 Å for Te and 1.4 Å for As", "hse06_gap_eV": 0.67, "r2scan_rvv10_gap_without_spin_orbit_coupling_eV": 0.57, "spin_orbit_coupling_included": true, "bare_ionisation_energy_eV": 4.98, "bare_electron_affinity_eV": 4.31}, "film": {"formula": "Cu2CdSnTe4", "space_group": "I-42m", "lattice_lengths_A": [6.214, 6.214, 12.35], "face": "(001)", "cells_in_the_ending": 1, "outer_planes_before_relaxing": "Cu, Te₂ at 1.3 Å (the cut goes through a plane of Cu₂, and leaves it partly filled, with Cu)", "on_the_relaxed_bare_face": "each element's outermost atom lies at a depth of 0.0 Å for Te, 0.1 Å for Cu, 1.7 Å for Cd and 1.8 Å for Sn", "note": "The lattice lengths are the unstrained crystal's, and the bare levels the strained film's.", "hse06_gap_eV": 0.51, "r2scan_rvv10_gap_without_spin_orbit_coupling_eV": 0.17, "spin_orbit_coupling_included": true, "bare_ionisation_energy_eV": 4.89, "bare_electron_affinity_eV": 4.38}, "fit": "4 cells of Cu₂CdSnTe₄(001) on 3 of As₂Te₃(201), with [100] along [010], in 155.4 Å² and 248 atoms; the film is strained by +3.7% and −2.9% in the plane and −0.4% along its normal", "values": {"valence_offset_eV": 0.43, "conduction_offset_eV": 0.27, "work_of_separation_J_per_m2": 0.27, "shortest_distance_across_A": 2.59, "interface_dipole_eV": 0.34, "alignment": "staggered (type II), with the lower conduction edge in As₂Te₃ and the higher valence edge in Cu₂CdSnTe₄"}, "standard_errors": {"valence_offset_eV": 0.2, "conduction_offset_eV": 0.2, "interface_dipole_eV": 0.2}, "definitions": {"valence_offset_eV": "The film's valence edge less the substrate's.", "conduction_offset_eV": "The film's conduction edge less the substrate's.", "work_of_separation_J_per_m2": "The energy to part the interface into two relaxed slabs, with the film still strained.", "shortest_distance_across_A": "The shortest distance between an atom of the substrate and one of the film.", "interface_dipole_eV": "How far joining raises the film's levels against the substrate's, from where a common vacuum level puts them.", "standard_errors": "Rough allowances for tied endings, a field in a slab, charge in r²SCAN's bands or a semimetal's gap on the k-mesh. They aren't statistical, and leave out the method's own error."}, "search": ["the learned potential PET-MAD, with D3's dispersion, relaxed 32 placings, and has a work of separation of 0.28 J/m² for this one", "As₂Te₃ ends, before relaxing and in one cell of its face, in Te, Te at 0.6 Å, AsTe at 1.3 Å, As at 1.9 Å", "Cu₂CdSnTe₄ ends, before relaxing and in one cell of its face, in Cu, Te₂ at 1.3 Å (the cut goes through a plane of Cu₂, and leaves it partly filled, with Cu)"], "other_endings": [], "bonding": "shortest distance across 2.59 Å (Cu–Te, the film's atom first); contacts within 1.17 times their covalent radii and 0.7 Å of both atoms' shortest: Cu–Te 1.9 per nm² at 2.59–2.78 Å", "structure": {"cell_A": [[-12.065, 0.0, 0.0], [-6.032, -12.884, 0.0], [0.0, 0.0, 60.48]], "symbols": "Te Te As Te As As Te As Te Te Te Te As Te As As Te As Te Te Te Te As Te As As Te As Te Te Te Te As Te As As Te As Te Te Te Te As Te As As Te As Te Te Te Te As Te As As Te As Te Te Te Te As Te As As Te As Te Te Te Te As Te As As Te As Te Te Te Te As Te As As Te As Te Te Te Te As Te As As Te As Te Te Te Te As Te As As Te As Te Te Te Te As Te As As Te As Te Te Cu Te Te Cd Sn Te Te Cu Cu Te Te Cd Sn Te Te Cu Cu Te Te Cd Sn Te Te Cu Cu Te Te Cd Sn Te Te Cu Cu Te Te Cd Sn Te Te Cu Cu Te Te Cd Sn Te Te Cu Cu Te Te Cd Sn Te Te Cu Cu Te Te Cd Sn Te Te Cu Cu Te Te Cd Sn Te Te Cu Cu Te Te Cd Sn Te Te Cu Cu Te Te Cd Sn Te Te Cu Cu Te Te Cd Sn Te Te Cu Cu Te Te Cd Sn Te Te Cu Cu Te Te Cd Sn Te Te Cu Cu Te Te Cd Sn Te Te Cu Cu Te Te Cd Sn Te Te Cu", "substrate_atoms": 120, "positions_from_the_learned_potential_A": [[-14.07, -12.17, 7.19], [-12.06, -8.79, 7.75], [-12.05, -1.55, 8.5], [-14.08, -5.15, 8.45], [-12.07, -11.18, 9.04], [-14.08, -8.05, 9.63], [-2.0, -1.14, 10.24], [-12.06, -4.76, 10.23], [-14.07, -10.43, 10.93], [-12.06, -7.06, 11.52], [-2.01, -3.83, 12.84], [-12.06, -0.46, 13.48], [-14.08, -6.16, 14.08], [-12.06, -9.83, 14.22], [-12.06, -2.9, 14.76], [-12.06, -12.61, 15.33], [-12.06, -5.69, 15.87], [-14.08, -9.36, 16.02], [-2.01, -2.17, 16.61], [-14.08, -11.69, 17.25], [-12.06, -8.46, 18.52], [-14.08, -5.09, 19.16], [-12.06, -10.79, 19.76], [-12.06, -1.57, 19.91], [-14.08, -7.53, 20.44], [-12.06, -4.36, 21.01], [-14.08, -10.32, 21.55], [-2.01, -1.1, 21.7], [-12.06, -6.8, 22.29], [-2.01, -3.43, 22.93], [-12.06, -0.24, 24.22], [-12.0, -9.77, 24.78], [-12.06, -2.51, 25.56], [-14.04, -6.11, 25.63], [-12.06, -12.14, 26.15], [-14.08, -9.06, 26.65], [-2.0, -2.05, 27.35], [-12.08, -5.81, 27.45], [-14.1, -11.44, 27.98], [-12.08, -8.21, 28.57], [-10.05, -12.17, 7.19], [-8.04, -8.79, 7.75], [-8.03, -1.55, 8.5], [-10.06, -5.15, 8.45], [-8.04, -11.18, 9.04], [-10.06, -8.05, 9.63], [-10.04, -1.14, 10.24], [-8.04, -4.76, 10.23], [-10.05, -10.43, 10.93], [-8.04, -7.06, 11.52], [-10.05, -3.83, 12.84], [-8.04, -0.46, 13.48], [-10.05, -6.16, 14.08], [-8.04, -9.83, 14.22], [-8.04, -2.9, 14.76], [-8.04, -12.61, 15.33], [-8.04, -5.69, 15.87], [-10.05, -9.36, 16.02], [-10.05, -2.17, 16.61], [-10.05, -11.69, 17.25], [-8.04, -8.46, 18.52], [-10.05, -5.09, 19.16], [-8.04, -10.79, 19.76], [-8.04, -1.57, 19.91], [-10.05, -7.53, 20.44], [-8.04, -4.36, 21.01], [-10.05, -10.32, 21.55], [-10.05, -1.1, 21.7], [-8.04, -6.8, 22.29], [-10.05, -3.43, 22.93], [-8.05, -0.24, 24.27], [-8.07, -9.72, 24.75], [-8.05, -2.5, 25.6], [-10.16, -6.07, 25.6], [-8.05, -12.11, 26.09], [-10.05, -8.99, 26.67], [-10.08, -2.05, 27.37], [-8.06, -5.57, 27.23], [-10.01, -11.38, 27.97], [-8.02, -7.8, 28.58], [-6.03, -12.17, 7.19], [-16.08, -8.79, 7.75], [-4.01, -1.55, 8.5], [-6.04, -5.15, 8.45], [-16.09, -11.18, 9.04], [-6.04, -8.05, 9.63], [-6.02, -1.14, 10.24], [-4.02, -4.76, 10.23], [-6.03, -10.43, 10.93], [-4.02, -7.06, 11.52], [-6.03, -3.83, 12.84], [-4.02, -0.46, 13.48], [-6.03, -6.16, 14.08], [-16.09, -9.83, 14.22], [-4.02, -2.9, 14.76], [-16.09, -12.61, 15.33], [-4.02, -5.69, 15.87], [-6.03, -9.36, 16.02], [-6.03, -2.17, 16.61], [-6.03, -11.69, 17.25], [-4.02, -8.46, 18.52], [-6.03, -5.09, 19.16], [-16.09, -10.79, 19.76], [-4.02, -1.57, 19.91], [-6.03, -7.53, 20.44], [-4.02, -4.36, 21.01], [-6.03, -10.32, 21.55], [-6.03, -1.1, 21.7], [-4.02, -6.8, 22.29], [-6.03, -3.43, 22.93], [-4.03, -0.25, 24.26], [-16.13, -9.74, 24.79], [-4.02, -2.52, 25.59], [-6.04, -6.06, 25.49], [-16.12, -12.16, 26.13], [-6.06, -8.99, 26.58], [-6.03, -2.09, 27.37], [-4.06, -5.71, 27.29], [-6.06, -11.32, 27.95], [-4.01, -8.07, 28.42], [-13.07, -4.68, 53.23], [-14.68, -6.48, 53.29], [-5.42, -2.87, 53.29], [-4.04, -4.69, 51.59], [-1.01, -1.47, 51.51], [-2.52, -3.07, 49.78], [-5.54, -6.31, 49.78], [-4.03, -1.47, 48.44], [-13.07, -4.69, 48.48], [-5.53, -3.1, 47.13], [-14.58, -6.28, 47.13], [-1.01, -1.47, 45.38], [-4.03, -4.69, 45.39], [-5.53, -6.27, 43.63], [-2.53, -3.11, 43.64], [-13.08, -4.69, 42.29], [-4.03, -1.47, 42.33], [-14.58, -6.32, 40.98], [-5.54, -3.06, 40.98], [-4.03, -4.69, 39.22], [-1.01, -1.47, 39.24], [-2.51, -3.05, 37.48], [-5.54, -6.33, 37.48], [-4.03, -1.47, 36.13], [-13.07, -4.69, 36.17], [-5.53, -3.08, 34.82], [-14.59, -6.27, 34.82], [-1.05, -1.52, 33.0], [-4.04, -4.7, 33.09], [-5.69, -6.11, 31.35], [-2.45, -3.3, 31.26], [-4.06, -1.48, 31.23], [-7.04, -4.68, 53.23], [-8.64, -6.48, 53.29], [-11.45, -2.87, 53.29], [-10.07, -4.69, 51.59], [-7.04, -1.47, 51.51], [-8.56, -3.07, 49.78], [-11.57, -6.31, 49.78], [-10.06, -1.47, 48.44], [-7.04, -4.69, 48.48], [-11.56, -3.1, 47.13], [-8.55, -6.28, 47.13], [-7.04, -1.47, 45.38], [-10.06, -4.69, 45.39], [-11.56, -6.27, 43.63], [-8.56, -3.11, 43.64], [-7.04, -4.69, 42.29], [-10.06, -1.47, 42.33], [-8.55, -6.32, 40.98], [-11.57, -3.06, 40.98], [-10.06, -4.69, 39.22], [-7.04, -1.47, 39.24], [-8.54, -3.05, 37.48], [-11.58, -6.33, 37.48], [-10.06, -1.47, 36.13], [-7.04, -4.69, 36.17], [-11.55, -3.09, 34.81], [-8.54, -6.29, 34.83], [-7.06, -1.5, 33.0], [-10.01, -4.68, 33.1], [-11.57, -6.1, 31.32], [-8.41, -3.29, 31.25], [-10.01, -1.47, 31.14], [-7.04, -11.12, 53.23], [-2.61, -0.04, 53.29], [-11.45, -9.32, 53.29], [-10.07, -11.14, 51.59], [-7.04, -7.91, 51.51], [-8.56, -9.51, 49.78], [-11.57, -12.75, 49.78], [-10.06, -7.91, 48.44], [-7.04, -11.13, 48.48], [-11.56, -9.54, 47.13], [-8.55, -12.72, 47.13], [-7.04, -7.91, 45.38], [-10.06, -11.13, 45.39], [-11.56, -12.71, 43.63], [-8.56, -9.55, 43.64], [-7.04, -11.13, 42.29], [-10.06, -7.91, 42.33], [-8.55, -12.76, 40.98], [-11.57, -9.5, 40.98], [-10.06, -11.13, 39.22], [-7.04, -7.91, 39.24], [-8.54, -9.49, 37.48], [-11.58, -12.77, 37.48], [-10.06, -7.91, 36.13], [-7.04, -11.13, 36.17], [-11.58, -9.52, 34.84], [-8.55, -12.74, 34.82], [-7.09, -7.94, 33.01], [-10.11, -11.15, 33.13], [-11.71, -12.56, 31.32], [-8.54, -9.71, 31.36], [-10.0, -7.86, 30.4], [-13.07, -11.12, 53.23], [-8.64, -0.04, 53.29], [-5.42, -9.32, 53.29], [-16.1, -11.14, 51.59], [-13.08, -7.91, 51.51], [-14.59, -9.51, 49.78], [-17.6, -12.75, 49.78], [-4.03, -7.91, 48.44], [-13.07, -11.13, 48.48], [-5.53, -9.54, 47.13], [-14.58, -12.72, 47.13], [-13.07, -7.91, 45.38], [-16.09, -11.13, 45.39], [-17.59, -12.71, 43.63], [-14.59, -9.55, 43.64], [-13.08, -11.13, 42.29], [-4.03, -7.91, 42.33], [-14.58, -12.76, 40.98], [-5.54, -9.5, 40.98], [-16.09, -11.13, 39.22], [-13.08, -7.91, 39.24], [-14.57, -9.49, 37.48], [-17.61, -12.77, 37.48], [-4.03, -7.91, 36.13], [-13.07, -11.13, 36.17], [-5.55, -9.52, 34.84], [-14.56, -12.76, 34.85], [-13.01, -7.83, 33.04], [-16.08, -11.14, 33.18], [-17.68, -12.57, 31.38], [-14.46, -9.69, 31.47], [-4.04, -7.91, 31.02]], "relaxed_positions_A": [[-14.07, -12.17, 7.19], [-12.06, -8.79, 7.75], [-12.05, -1.55, 8.5], [-14.08, -5.15, 8.45], [-12.07, -11.18, 9.04], [-14.08, -8.05, 9.63], [-2.0, -1.14, 10.24], [-12.06, -4.76, 10.23], [-14.07, -10.43, 10.93], [-12.06, -7.06, 11.52], [-2.01, -3.83, 12.84], [-12.06, -0.46, 13.48], [-14.08, -6.16, 14.08], [-12.06, -9.83, 14.22], [-12.06, -2.9, 14.76], [-12.06, -12.61, 15.33], [-12.06, -5.69, 15.87], [-14.08, -9.36, 16.02], [-2.01, -2.17, 16.61], [-14.08, -11.69, 17.25], [-12.06, -8.46, 18.52], [-14.08, -5.09, 19.16], [-12.06, -10.79, 19.76], [-12.06, -1.57, 19.91], [-14.08, -7.53, 20.44], [-12.06, -4.36, 21.01], [-14.08, -10.32, 21.55], [-2.01, -1.1, 21.7], [-12.06, -6.8, 22.29], [-2.01, -3.43, 22.93], [-12.07, -0.23, 24.17], [-12.01, -9.73, 24.83], [-12.07, -2.51, 25.46], [-14.01, -6.21, 25.6], [-12.05, -12.16, 26.14], [-14.07, -9.07, 26.7], [-2.0, -2.01, 27.26], [-12.06, -5.86, 27.41], [-14.1, -11.47, 27.97], [-12.08, -8.23, 28.6], [-10.05, -12.17, 7.19], [-8.04, -8.79, 7.75], [-8.03, -1.55, 8.5], [-10.06, -5.15, 8.45], [-8.04, -11.18, 9.04], [-10.06, -8.05, 9.63], [-10.04, -1.14, 10.24], [-8.04, -4.76, 10.23], [-10.05, -10.43, 10.93], [-8.04, -7.06, 11.52], [-10.05, -3.83, 12.84], [-8.04, -0.46, 13.48], [-10.05, -6.16, 14.08], [-8.04, -9.83, 14.22], [-8.04, -2.9, 14.76], [-8.04, -12.61, 15.33], [-8.04, -5.69, 15.87], [-10.05, -9.36, 16.02], [-10.05, -2.17, 16.61], [-10.05, -11.69, 17.25], [-8.04, -8.46, 18.52], [-10.05, -5.09, 19.16], [-8.04, -10.79, 19.76], [-8.04, -1.57, 19.91], [-10.05, -7.53, 20.44], [-8.04, -4.36, 21.01], [-10.05, -10.32, 21.55], [-10.05, -1.1, 21.7], [-8.04, -6.8, 22.29], [-10.05, -3.43, 22.93], [-8.04, -0.2, 24.22], [-8.07, -9.7, 24.8], [-8.04, -2.5, 25.52], [-10.16, -6.2, 25.54], [-8.05, -12.14, 26.1], [-10.04, -9.02, 26.69], [-10.08, -2.01, 27.27], [-8.05, -5.58, 27.13], [-10.01, -11.43, 27.96], [-8.05, -7.73, 28.59], [-6.03, -12.17, 7.19], [-16.08, -8.79, 7.75], [-4.01, -1.55, 8.5], [-6.04, -5.15, 8.45], [-16.09, -11.18, 9.04], [-6.04, -8.05, 9.63], [-6.02, -1.14, 10.24], [-4.02, -4.76, 10.23], [-6.03, -10.43, 10.93], [-4.02, -7.06, 11.52], [-6.03, -3.83, 12.84], [-4.02, -0.46, 13.48], [-6.03, -6.16, 14.08], [-16.09, -9.83, 14.22], [-4.02, -2.9, 14.76], [-16.09, -12.61, 15.33], [-4.02, -5.69, 15.87], [-6.03, -9.36, 16.02], [-6.03, -2.17, 16.61], [-6.03, -11.69, 17.25], [-4.02, -8.46, 18.52], [-6.03, -5.09, 19.16], [-16.09, -10.79, 19.76], [-4.02, -1.57, 19.91], [-6.03, -7.53, 20.44], [-4.02, -4.36, 21.01], [-6.03, -10.32, 21.55], [-6.03, -1.1, 21.7], [-4.02, -6.8, 22.29], [-6.03, -3.43, 22.93], [-4.04, -0.24, 24.2], [-16.12, -9.73, 24.79], [-4.02, -2.52, 25.51], [-6.02, -6.17, 25.41], [-16.1, -12.17, 26.11], [-6.02, -9.01, 26.55], [-6.03, -2.03, 27.3], [-4.06, -5.75, 27.23], [-6.05, -11.36, 27.92], [-4.02, -8.05, 28.46], [-13.07, -4.67, 53.26], [-14.68, -6.47, 53.31], [-5.42, -2.86, 53.31], [-4.04, -4.68, 51.61], [-1.01, -1.46, 51.53], [-2.53, -3.06, 49.81], [-5.54, -6.3, 49.81], [-4.03, -1.46, 48.47], [-13.08, -4.68, 48.51], [-5.53, -3.09, 47.16], [-14.59, -6.27, 47.16], [-1.01, -1.46, 45.4], [-4.03, -4.68, 45.42], [-5.53, -6.26, 43.66], [-2.53, -3.1, 43.66], [-13.08, -4.68, 42.31], [-4.03, -1.46, 42.35], [-14.58, -6.31, 41.0], [-5.54, -3.05, 41.01], [-4.03, -4.68, 39.25], [-1.01, -1.46, 39.26], [-2.51, -3.04, 37.51], [-5.55, -6.32, 37.51], [-4.03, -1.46, 36.16], [-13.08, -4.68, 36.2], [-5.54, -3.06, 34.86], [-14.58, -6.27, 34.86], [-1.05, -1.51, 33.05], [-4.04, -4.68, 33.14], [-5.69, -6.09, 31.39], [-2.45, -3.28, 31.28], [-4.07, -1.48, 31.24], [-7.04, -4.67, 53.26], [-8.65, -6.47, 53.31], [-11.45, -2.86, 53.31], [-10.07, -4.68, 51.61], [-7.05, -1.46, 51.53], [-8.56, -3.06, 49.81], [-11.57, -6.3, 49.81], [-10.06, -1.46, 48.47], [-7.04, -4.68, 48.51], [-11.57, -3.09, 47.16], [-8.56, -6.27, 47.16], [-7.04, -1.46, 45.4], [-10.06, -4.68, 45.42], [-11.56, -6.26, 43.66], [-8.56, -3.1, 43.66], [-7.05, -4.68, 42.31], [-10.06, -1.46, 42.35], [-8.55, -6.31, 41.0], [-11.57, -3.05, 41.01], [-10.06, -4.68, 39.25], [-7.05, -1.46, 39.26], [-8.54, -3.04, 37.51], [-11.58, -6.32, 37.51], [-10.06, -1.46, 36.16], [-7.04, -4.68, 36.2], [-11.56, -3.08, 34.85], [-8.55, -6.28, 34.86], [-7.07, -1.49, 33.03], [-10.01, -4.65, 33.12], [-11.55, -6.1, 31.35], [-8.41, -3.27, 31.26], [-10.01, -1.46, 31.25], [-7.04, -11.11, 53.26], [-2.61, -0.03, 53.31], [-11.45, -9.3, 53.31], [-10.07, -11.13, 51.61], [-7.05, -7.9, 51.53], [-8.56, -9.5, 49.81], [-11.57, -12.74, 49.81], [-10.06, -7.9, 48.47], [-7.04, -11.12, 48.51], [-11.57, -9.53, 47.16], [-8.56, -12.71, 47.16], [-7.04, -7.9, 45.4], [-10.06, -11.12, 45.42], [-11.56, -12.7, 43.66], [-8.56, -9.54, 43.66], [-7.05, -11.12, 42.31], [-10.06, -7.9, 42.35], [-8.55, -12.75, 41.0], [-11.57, -9.49, 41.01], [-10.06, -11.12, 39.25], [-7.05, -7.9, 39.26], [-8.54, -9.48, 37.51], [-11.58, -12.76, 37.51], [-10.06, -7.9, 36.16], [-7.04, -11.12, 36.2], [-11.58, -9.51, 34.87], [-8.56, -12.73, 34.84], [-7.1, -7.93, 33.05], [-10.12, -11.15, 33.14], [-11.73, -12.57, 31.32], [-8.56, -9.69, 31.38], [-9.97, -7.82, 30.36], [-13.07, -11.11, 53.26], [-8.65, -0.03, 53.31], [-5.42, -9.3, 53.31], [-16.1, -11.13, 51.61], [-13.08, -7.9, 51.53], [-14.59, -9.5, 49.81], [-17.61, -12.74, 49.81], [-4.03, -7.9, 48.47], [-13.08, -11.12, 48.51], [-5.53, -9.53, 47.16], [-14.59, -12.71, 47.16], [-13.08, -7.9, 45.4], [-16.09, -11.12, 45.42], [-17.59, -12.7, 43.66], [-14.6, -9.54, 43.66], [-13.08, -11.12, 42.31], [-4.03, -7.9, 42.35], [-14.58, -12.75, 41.0], [-5.54, -9.49, 41.01], [-16.09, -11.12, 39.25], [-13.08, -7.9, 39.26], [-14.58, -9.48, 37.51], [-17.61, -12.76, 37.51], [-4.03, -7.9, 36.16], [-13.08, -11.12, 36.2], [-5.56, -9.5, 34.87], [-14.56, -12.75, 34.88], [-13.0, -7.82, 33.07], [-16.09, -11.13, 33.21], [-17.68, -12.57, 31.41], [-14.46, -9.68, 31.48], [-4.03, -7.88, 31.04]], "largest_force_eV_per_A": 0.022}, "notes_on_the_results": {"known_limit": "Our DFT code often warns that a k-mesh, which is shifted off Γ, lacks the crystal's symmetry. For 107 bulk crystals with that warning, the HSE06 gaps were within 0.1 eV of VASP's. Its effect on the slabs is untested. ", "warnings": ["Cu₂CdSnTe₄'s bare levels, and so the dipole, are those of its partly filled plane, and may be far from a real surface's. So may the line-up, where the crystals hardly bond.", "In r²SCAN's narrower gaps the two crystals' bands overlap, so charge that passes between them may make the offsets too small.", "The joined cell has rearranged, moving an atom of Cu in Cu₂CdSnTe₄ by 1.2 Å, and another search could end elsewhere.", "Alone, the slab of Cu₂CdSnTe₄ has rearranged, moving an atom of Cu by 1.4 Å, much as in the joined cell. Its bare levels are that slab's, and the work is measured against it."]}, "run_times": ["structure search with the learned potential PET-MAD and D3 (248 atoms): 481 s on 16 vCPUs (AMD EPYC).", "r²SCAN+rVV10 potentials and edges of a bulk crystal in our DFT code, 2 runs (8 to 10 atoms): 6 to 8 s each on 16 vCPUs (AMD EPYC).", "HSE06 band edges of a bulk crystal in our DFT code, 2 runs (8 to 10 atoms): 19 to 22 s each on 16 vCPUs (AMD EPYC, Intel Xeon).", "r²SCAN+rVV10 relaxation of a slab in our DFT code (248 atoms): 798 s on 60 vCPUs (Intel Xeon).", "r²SCAN+rVV10 single point of a slab in our DFT code (248 atoms): 341 s on 60 vCPUs (Intel Xeon).", "r²SCAN+rVV10 relaxation of a slab in our DFT code, 2 runs (120 to 128 atoms): 406 to 480 s each on 16 vCPUs (AMD EPYC, Intel Xeon).", "r²SCAN+rVV10 single point of a slab in our DFT code, 2 runs (120 to 128 atoms): 149 to 282 s each on 16 vCPUs (Intel Xeon).", "r²SCAN+rVV10 relaxation of a slab in our DFT code, with no result as it stopped with an error, 2 runs: 321 to 398 s each on 16 vCPUs (Intel Xeon).", "r²SCAN+rVV10 single point of a slab in our DFT code, with no result as it stopped with an error, 2 runs: 454 to 487 s each on 16 vCPUs (Intel Xeon)."]}